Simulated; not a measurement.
{"formula": "Y12Ru3In2", "space_group": "I4/mmm", "property": "magnetic ground state among collinear orders", "method": {"name": "r²SCAN", "program": "dft", "known_error": "On metals with no moment on V to Ni or in an f shell in our tests, it told rightly whether a magnet has a net moment or is an antiferromagnet in 4 of 7, gave moments to 7 of 18 that have no magnetic order, and made weak magnets' moments several times too large. Its competing phases and elements may have used any of our builds. Put on one zero, their energies agreed within 0.13 meV per atom in nine of ten, but about one magnetic run in fifty ended in another state."}, "notes": ["The moments are spins alone, and a site's is that within a sphere whose radius is about 0.4 of its atom's shortest bond.", "A label such as Y1 counts that element's sites, in the structure's order.", "The polarisation is averaged over about 0.1 eV."], "caution": "Some of these results are doubtful; see the notes after them.", "structure": {"cell": {"a": 9.742, "c": 9.854}, "sites": [["Y", "8h", 0.318, 0.318, 0], ["Y", "16n", 0, 0.2423, 0.1842], ["Ru", "2a", 0, 0, 0], ["Ru", "4e", 0, 0, 0.3446], ["In", "4c", 0, 0.5, 0]], "relaxed_in": "r²SCAN", "starting_structure": "a guess, made by putting other elements into another crystal's structure, and relaxing or resizing it with learned potentials"}, "values": {"magnetic_order": "ferromagnetic", "kind_of_order_is_decided_in_this_method": false, "net_moment_μB_per_formula_unit": 1.29, "magnetisation_T": 0.032, "site_moments_μB": {"Y1": 0.07, "Y2": 0.03, "Ru2": -0.1}, "spin_polarisation_at_fermi_level_percent": 18, "list_of_orders": [{"order": "parallel spins", "energy_meV_per_magnetic_atom": 0}, {"order": "no moments", "energy_meV_per_magnetic_atom": 1.3}]}, "ground_state": {"method": "r²SCAN", "program": "dft", "energy_above_hull_meV_per_atom": 8}, "notes_on_the_results": {"notes": ["By their coarse meshes of k-points, the list's energies can be several meV off.", "The magnetic order is undecided, since the lowest states are too close to rank with confidence. One of them has no moments, and the values are for another. DFT often gives a metal weak moments that the real one lacks, so this one's may not be real.", "No state is clearly lower than this one, of those found from seven collinear starts. The list's distances and energies, per magnetic atom, are from rougher runs with fewer k-points, on the structure relaxed from parallel spins. With the two compared states relaxed and with the full k-points, the best other state lies 1.4 meV per magnetic atom higher. One rougher run, whose opposed spins are slight within the atomic spheres, ended 1.5 meV per magnetic atom below parallel spins, and isn't counted among the other states. The atoms that count as magnetic here are 1/3 of the Y and 2/3 of the Ru."]}}